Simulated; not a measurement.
{"series": "Adsorption of ZrCl4 on AlN(10-10)", "what_changes": "how the surface is ended", "about": "These values are gathered from the members' own records, and the series may have further members that aren't given here. A pair of members is compared in the methods that have both. The methods disagree on it if two put it in opposite orders, each by more than any stated margin, and it's otherwise too close to tell if one is within that margin. Signs are counted likewise. A percentage is null where the mean size is within the margin. Agreement between methods doesn't show that they're right.", "quantities": [{"quantity": "adsorption energy, in eV", "methods_and_checks": ["Plane-wave PAW DFT, with one adsorbate in a periodic slab's cell. A learned potential proposed the poses, r²SCAN+rVV10 relaxed the best, and the other functionals took its lowest structure, which they relaxed again on metals and left as it was elsewhere, so another form may be lower in them. Each value is for the lowest structure found in which the adsorbate stays whole, counted from the clean slab and the free adsorbate, and is negative for binding. A member that reacted in every start, or in effect in its lowest structure, is missing. Reactions weren't searched for and no barrier was calculated, so a member with no remark on a lower product may be only metastable too. Members can also differ in their cell, as each one's coverage shows, and unlike surfaces in their slab's thickness and in how fully they're ended."], "members": [{"member": "bare AlN(10-10)", "note": "1.1 per nm²; Zr bonded to the surface's N at 2.09 Å; its class is unchecked against measurements", "r²SCAN+rVV10": -5.33, "rev-vdW-DF2": -4.86, "RPBE-D3": -4.86, "HSE06-D3": -5.85, "ωB97M-V": -5.47}, {"member": "AlN(10-10), with one F on each top Al and one H on each top N", "note": "1.1 per nm²; Zr bonded to the surface's F at 2.34 Å, hydrogen-bonded; its class is unchecked against measurements", "r²SCAN+rVV10": -1.4, "rev-vdW-DF2": -1.1, "RPBE-D3": -1.0, "HSE06-D3": -1.51, "ωB97M-V": -1.49}, {"member": "AlN(10-10), with one NH₂ on each top Al and one H on each top N", "note": "1.1 per nm²; Zr bonded to the surface's N at 2.36 Å, hydrogen-bonded; its class is unchecked against measurements", "r²SCAN+rVV10": -2.15, "rev-vdW-DF2": -1.81, "RPBE-D3": -1.94, "HSE06-D3": -2.39, "ωB97M-V": -2.32}, {"member": "AlN(10-10), with one OH on each top Al and one H on each top N", "note": "1.1 per nm²; Zr bonded to the surface's O at 2.26 Å, hydrogen-bonded; counted from a metastable form of the clean slab; its class is unchecked against measurements", "r²SCAN+rVV10": -2.38, "rev-vdW-DF2": -2.03, "RPBE-D3": -1.92, "HSE06-D3": -2.54, "ωB97M-V": -2.55}], "agreement": {"margin": 0.05, "all methods": {"on_each_member's_sign": {"agree": 4, "disagree": 0}, "on_each_pair's_order": {"agree": 5, "disagree": 0, "too_close_to_tell": 1}}, "rev-vdW-DF2 against r²SCAN+rVV10": {"on_each_member's_sign": {"agree": 4, "disagree": 0}, "on_each_pair's_order": {"agree": 6, "disagree": 0}, "mean_difference": 0.365, "mean_absolute_difference_as_percent_of_the_mean_size": 13.0, "mean_absolute_difference_in_changes_between_members_as_percent_of_their_mean_size": 4.3}, "RPBE-D3 against r²SCAN+rVV10": {"on_each_member's_sign": {"agree": 4, "disagree": 0}, "on_each_pair's_order": {"agree": 5, "disagree": 0, "too_close_to_tell": 1}, "mean_difference": 0.385, "mean_absolute_difference_as_percent_of_the_mean_size": 13.7, "mean_absolute_difference_in_changes_between_members_as_percent_of_their_mean_size": 7.0}, "HSE06-D3 against r²SCAN+rVV10": {"on_each_member's_sign": {"agree": 4, "disagree": 0}, "on_each_pair's_order": {"agree": 6, "disagree": 0}, "mean_difference": -0.258, "mean_absolute_difference_as_percent_of_the_mean_size": 9.1, "mean_absolute_difference_in_changes_between_members_as_percent_of_their_mean_size": 10.9}, "ωB97M-V against r²SCAN+rVV10": {"on_each_member's_sign": {"agree": 4, "disagree": 0}, "on_each_pair's_order": {"agree": 6, "disagree": 0}, "mean_difference": -0.142, "mean_absolute_difference_as_percent_of_the_mean_size": 5.1, "mean_absolute_difference_in_changes_between_members_as_percent_of_their_mean_size": 2.2}}}]}